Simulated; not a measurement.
{"material": "amorphous Mg₆₃Si₃₇ oxide", "family": "silicate, aluminate and oxynitride glasses", "design": {"Al": 0, "Mg": 63, "Sr": 0, "La": 0, "Y": 0, "Sc": 0, "Ta": 0, "Ti": 0, "nitrogen": 0}, "nominal_atomic_percent": {"Mg": 26.58, "Si": 15.61, "O": 57.81}, "method": "One small cell of this glass, which a learned potential quenched from the melt. r²SCAN in the DFT code relaxed the atoms without spin, in a cell whose volume the potential had set, and HSE06 was run on the result. A gap lies between a cell's highest filled and lowest empty levels at Γ, so tail and defect states count. The formation energy is from the elements' crystals and O₂ and N₂ molecules, with no correction. The quench is many orders of magnitude faster than any real melt's, and the glass has no hydrogen or pores, so a deposited film may be denser or lighter. This composition may crystallise or unmix when it is really melted.", "check_against_measurements": "None of these values has been checked against measurements.", "atoms_in_the_cell": {"Mg": 21, "O": 45, "Si": 12}, "shows_crystalline_order": false, "formation_energy_ev_per_atom": -2.934, "r2scan_gap_ev": 4.49, "hse06_gap_ev": 5.575, "relaxation": {"converged": true, "steps": 6, "energy_change_ev": -0.053, "largest_force_left_ev_per_angstrom": 0.026}, "structure_from_the_learned_potential": {"cubic_cell_side_angstrom": 9.806, "positions_angstrom": {"Mg": [[4.1, 2.146, 3.381], [0.641, 5.383, 1.938], [0.553, 5.297, 6.491], [5.669, 0.559, 6.449], [6.117, 6.313, 9.401], [5.297, 7.138, 4.518], [9.223, 0.502, 4.023], [7.558, 5.785, 6.797], [6.567, 2.854, 1.928], [8.68, 4.02, 9.147], [2.821, 0.332, 4.747], [0.652, 8.729, 6.936], [3.084, 3.614, 6.466], [2.726, 7.161, 0.047], [7.637, 2.537, 5.409], [7.599, 7.231, 2.325], [5.126, 0.521, 0.202], [7.668, 1.332, 9.006], [2.575, 0.297, 8.602], [1.118, 2.861, 4.312], [2.878, 3.633, 0.039]], "O": [[6.671, 4.578, 8.338], [9.173, 8.305, 8.509], [2.836, 9.061, 0.653], [4.813, 0.485, 4.59], [9.591, 1.896, 5.525], [5.942, 2.237, 9.327], [8.243, 2.486, 0.809], [9.753, 2.122, 2.957], [0.745, 0.949, 0.863], [9.794, 7.126, 5.774], [1.085, 9.237, 4.937], [5.674, 1.054, 2.209], [7.313, 0.79, 4.356], [4.425, 9.692, 7.94], [8.705, 5.613, 2.999], [5.997, 2.562, 6.672], [5.783, 5.966, 1.553], [8.834, 2.479, 7.982], [4.395, 7.076, 8.736], [3.2, 5.398, 0.985], [0.842, 6.681, 0.402], [1.112, 0.807, 7.505], [2.329, 8.189, 7.809], [8.685, 4.498, 5.566], [6.883, 7.311, 7.781], [9.089, 8.379, 3.339], [6.787, 5.98, 4.898], [1.591, 6.965, 3.612], [3.15, 1.659, 0.28], [9.289, 5.658, 8.157], [1.717, 4.454, 3.355], [2.895, 2.336, 5.006], [3.978, 5.891, 3.513], [1.242, 3.48, 7.118], [2.457, 5.396, 5.702], [8.032, 6.649, 0.428], [4.065, 3.707, 8.158], [7.128, 3.552, 3.718], [6.152, 8.379, 3.236], [0.691, 3.674, 0.733], [6.926, 9.354, 9.665], [2.649, 0.872, 2.827], [7.458, 0.096, 7.244], [4.676, 3.614, 2.2], [4.376, 7.923, 6.01]], "Si": [[6.057, 0.155, 3.541], [0.315, 2.14, 7.061], [7.839, 4.936, 4.19], [3.969, 8.093, 7.546], [9.779, 2.325, 1.372], [2.45, 5.654, 4.128], [2.316, 0.637, 1.295], [4.452, 5.215, 2.021], [9.335, 6.839, 9.313], [7.516, 8.68, 8.292], [5.647, 3.289, 8.109], [0.401, 7.832, 4.361]]}}, "structure_relaxed_by_dft": {"cubic_cell_side_angstrom": 9.806, "positions_angstrom": {"Mg": [[4.096, 2.171, 3.392], [0.633, 5.387, 1.934], [0.556, 5.297, 6.502], [5.696, 0.564, 6.447], [6.118, 6.313, 9.404], [5.302, 7.113, 4.512], [9.216, 0.508, 4.043], [7.565, 5.8, 6.785], [6.573, 2.845, 1.969], [8.638, 4.033, 9.141], [2.804, 0.344, 4.729], [0.653, 8.727, 6.945], [3.09, 3.634, 6.459], [2.722, 7.176, 0.052], [7.663, 2.545, 5.431], [7.616, 7.223, 2.343], [5.135, 0.522, 0.207], [7.689, 1.322, 9.018], [2.601, 0.28, 8.575], [1.139, 2.845, 4.271], [2.811, 3.635, 9.778]], "O": [[6.682, 4.564, 8.351], [9.165, 8.298, 8.523], [2.823, 9.078, 0.64], [4.797, 0.468, 4.6], [9.626, 1.928, 5.537], [5.944, 2.208, 9.298], [8.224, 2.507, 0.817], [9.733, 2.128, 2.952], [0.733, 0.978, 0.836], [9.805, 7.133, 5.781], [1.078, 9.249, 4.941], [5.666, 1.05, 2.227], [7.3, 0.784, 4.377], [4.449, 9.669, 7.922], [8.715, 5.608, 3.007], [6.004, 2.568, 6.655], [5.762, 5.979, 1.556], [8.835, 2.487, 7.983], [4.394, 7.078, 8.764], [3.189, 5.372, 0.967], [0.843, 6.7, 0.407], [1.109, 0.81, 7.515], [2.342, 8.176, 7.807], [8.697, 4.506, 5.577], [6.866, 7.31, 7.777], [9.086, 8.381, 3.354], [6.802, 5.982, 4.889], [1.572, 6.956, 3.604], [3.147, 1.676, 0.247], [9.289, 5.663, 8.161], [1.714, 4.442, 3.318], [2.898, 2.346, 5.019], [3.968, 5.882, 3.508], [1.275, 3.485, 7.197], [2.428, 5.368, 5.679], [8.031, 6.603, 0.439], [4.081, 3.717, 8.145], [7.154, 3.55, 3.736], [6.161, 8.375, 3.243], [0.672, 3.683, 0.728], [6.925, 9.335, 9.659], [2.624, 0.933, 2.806], [7.48, 0.101, 7.247], [4.694, 3.619, 2.217], [4.385, 7.852, 6.017]], "Si": [[6.046, 0.147, 3.558], [0.332, 2.158, 7.082], [7.856, 4.934, 4.201], [3.982, 8.066, 7.546], [9.764, 2.339, 1.369], [2.435, 5.644, 4.106], [2.309, 0.668, 1.268], [4.438, 5.206, 2.007], [9.326, 6.835, 9.321], [7.509, 8.674, 8.282], [5.656, 3.28, 8.099], [0.404, 7.839, 4.37]]}}, "run_times": ["a learned potential's quench at 7 K/ps in LAMMPS, 4 melts to a run, 4 runs (398 to 401 atoms): 4,139 to 4,222 s each on 4 vCPUs (AMD EPYC).", "a learned potential's quench of 6 small cells in LAMMPS (78 atoms): 227 s on 4 vCPUs (AMD EPYC).", "r²SCAN relaxation, 6 runs (78 to 81 atoms): 19 to 75 s each on 16 vCPUs (Intel Xeon).", "r²SCAN single point, 6 runs (78 to 81 atoms): 8 to 31 s each on 16 vCPUs (AMD EPYC, Intel Xeon).", "HSE06 single point, 6 runs (78 to 81 atoms): 12 to 30 s each on 16 vCPUs (AMD EPYC, Intel Xeon)."]}